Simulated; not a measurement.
{"property": "binding of a point defect to a dislocation", "host": "Cu", "host_structure": "fcc", "dislocation": "1/2⟨110⟩ edge dislocation", "burgers_vector": "1/2⟨110⟩, 2.52 Å long", "line": "⟨112⟩", "glide_plane": "{111}", "defect": "Sc in place of Cu", "series": ["Substitutes for Cu, and its vacancy, at the 1/2⟨110⟩ edge dislocation in Cu, by defect", "Sc in place of Cu at the dislocations of Cu, by dislocation", "Substitutional Sc at the 1/2⟨110⟩ edge dislocation in fcc elements, by host"], "definition": "The defect's energy in the perfect crystal less that at its best place found at the core, each over the same cell without it, so that a positive value means attraction. The defect is defined by the atoms added and removed, and may take any shape.", "cell": "A periodic cell of 744 atoms, 8.7 Å long along the line, has two straight dislocations of opposite sign. Each lies 22 Å from the nearest other, and the cell was strained to cancel its mean normal stresses across the line, which leaves shear stresses of up to 0.7 GPa. Like dislocations repeat every 39 Å on a glide plane, which makes a split or spread core narrower than a lone one. One dislocation takes the defect.", "method": "Plane-wave PAW DFT in our DFT code, at 0 K, with no vibrations or spin–orbit coupling. Every run has a cutoff of 330 eV (the middle of its fade, and below the program's default for many elements), with our DFT code's larger frozen core for Cu, and Gaussian smearing of 0.25 eV. PBEsol relaxed the structures, at its own lattice. The values in r²SCAN and RPBE are single points on those, scaled to each one's own volume. Each supercell's energy follows our DFT code's search for lower electronic states, magnetic ones included. The reference is a perfect supercell of 288 atoms with the same length along the line. Forces are under 0.02 eV/Å, with the atoms over 10 Å across the line from the defect held, on a 1×1×2 k-mesh that is shifted by a quarter step. Half-shifted meshes of 2×2×7 and 3×3×7 in the two cells, run from the same moments with no new search, change PBEsol's binding by +0.02 eV, which is added to each method's value. They also decide between places within 0.08 eV.", "search": "At the core the learned potential PET-MAD made 47 relaxations, from unlike sites and from random leaps. DFT relaxed 5 structures: the lowest of those and some sites picked for their strain or bonding. The perfect crystal was searched likewise, with 1 in DFT.", "known_errors": "This kind of calculation narrowly missed its check against measurements. r²SCAN gave 9 of 13 bindings within a factor of 1.5 (median error 18%), while H in Al, N in Fe, O in Ta and Ag in Al were 36 to 70% too weak. Differences between like cases had 13 of 16 signs right, but a median error of 53%, where 50% was allowed. That covers only the hosts Al, Fe, Ni, Cu, Ag, Ta and W. In a test with embedded-atom potentials, this cell bound a vacancy 16% more strongly in Al and 26% more strongly in Cu than a cell over twice as wide. In 5 DFT repeats, a line at least half as long again changed the binding by 0.015 eV (3%) on average. In 11 random cases, a search twice as wide and from another seed changed none by over 0.03 eV (3%). On nine bindings in Al, Cu, Mo and W, eight of them in smaller cells, r²SCAN in VASP differed by 0.012 eV (2%) on average, and by at most 0.035 eV (9%). On 27 in Al, Nb and Ta it differed by 0.029 eV (4%) on average, and most for Fe, whose moments differed too: by 0.12 eV (14%) in Ta, and by 0.23 eV in Nb, where our DFT code found no binding. In 58 tests of r²SCAN, PBEsol and RPBE on small cells, these settings gave forces within 0.5% of those at 600 eV with the default cores.", "binding_energy_eV": {"PBEsol": 0.5, "r²SCAN": 0.51, "RPBE": 0.43}, "agreement": "All find attraction. They span 0.08 eV, or 17% of their mean size.", "by_place": {"about": "PBEsol's binding at each unlike place that it relaxed, on the relaxations' mesh, plus the finer meshes' change of the best place's binding. So the other rows can be 0.1 eV off.", "columns": ["x from the core's middle (Å)", "y", "the clean site's volume (% over the crystal's)", "nearest atoms", "binding (eV)"], "rows": [[4.1, 1.3, 5.9, "13 Cu at 2.56–2.97 Å", 0.5], [2.8, 1.3, 5.2, "13 Cu at 2.55–3.06 Å", 0.48], [15.9, -0.4, 0.0, "12 Cu at 2.60–2.61 Å", 0.0, "between the dislocations"], [-4.8, -2.8, -2.6, "12 Cu at 2.53–2.63 Å", -0.23], [4.8, -0.7, -2.5, "13 Cu at 2.49–3.05 Å", -0.24]]}, "structures_in_PBEsol": {"about": "Of the main states. Atoms are given in Å from the guest, with z along the line, and at the core y normal to {111}. The crystal's nearest neighbours are 2.52 Å apart. A Löwdin charge depends on its basis, and suits only a comparison of the two places.", "clean_core": {"atoms_unlike_the_crystal's_by_common_neighbour_analysis_in_4.36_ang_of_line": {"bcc": 2, "hcp": 10, "other": 8}}, "at_the_core": {"ang_from_the_core's_middle": 4.3, "side": "away from the extra half-plane (stretched)", "clean_site's_Voronoi_volume_percent_over_the_crystal's": 5.9, "nearest_atoms": "13 Cu at 2.56–2.97 Å", "ang_off_its_site": 0.02, "host_atoms_that_moved_over_0.3_bonds": 0, "Lowdin_charge_e": -0.09, "moment_added_to_the_cell_muB": 0.0, "atoms": ["Sc 0.00 0.00 0.00", "Cu -0.49 -2.21 -1.19", "Cu 0.75 -2.19 1.15", "Cu 1.37 2.13 0.58", "Cu 1.48 0.02 2.16", "Cu -1.46 2.08 0.63", "Cu -1.38 -0.01 -2.25", "Cu -0.03 2.07 -1.65", "Cu -1.48 0.00 2.29", "Cu 1.44 0.05 -2.33", "Cu -2.78 0.01 0.06", "Cu 2.79 0.11 -0.12", "Cu -1.65 -2.09 0.97", "Cu 1.91 -2.04 -1.00", "Cu -0.02 1.98 2.71", "Cu -2.69 1.99 -1.57", "Cu -2.85 -2.05 -1.26", "Cu 2.61 2.11 -1.64"]}, "in_the_perfect_crystal": {"nearest_atoms": "12 Cu at 2.60–2.61 Å", "ang_off_its_site": 0.0, "host_atoms_that_moved_over_0.3_bonds": 0, "Lowdin_charge_e": -0.15, "moment_added_to_the_cell_muB": 0.0, "atoms": ["Sc 0.00 0.00 0.00", "Cu 1.30 0.00 -2.25", "Cu -1.30 0.00 2.25", "Cu 1.31 0.00 2.25", "Cu -1.31 0.00 -2.25", "Cu -1.31 2.13 0.74", "Cu 2.61 0.00 0.00", "Cu -2.61 0.00 0.00", "Cu 1.30 -2.13 -0.74", "Cu 0.00 2.13 -1.51", "Cu 1.30 2.13 0.74", "Cu 0.00 -2.13 1.51", "Cu -1.30 -2.13 -0.74", "Cu 0.00 2.05 2.88", "Cu 0.00 -2.05 -2.88", "Cu 2.51 2.05 -1.45", "Cu -2.51 -2.05 1.45", "Cu 2.51 -2.05 1.45", "Cu -2.51 2.05 -1.45"]}}, "run_times": ["PBEsol relaxation of the host alone in the dipole's cell, with a search for lower electronic states, in our DFT code (744 atoms): 177 s on one H200.", "a search of a defect's sites and shapes, with the learned potential PET-MAD, 2 runs (288 to 744 atoms): 147 to 413 s each on 16 vCPUs (AMD EPYC).", "PBEsol relaxation of the defect in the dipole's cell, with a search for lower electronic states, in our DFT code (744 atoms): 192 s on one H100.", "PBEsol relaxation of the defect in the dipole's cell, with a search for lower electronic states, in our DFT code, 4 runs (744 atoms): 174 to 182 s each on one H200.", "PBEsol single point of the host alone in the dipole's cell, on a finer mesh, in our DFT code (744 atoms): 81 s on one H200.", "PBEsol single point of the defect in the dipole's cell, on a finer mesh, in our DFT code (744 atoms): 131 s on one H100.", "PBEsol single point of the defect in the dipole's cell, on a finer mesh, in our DFT code (744 atoms): 103 s on one H200.", "r²SCAN single point of the defect in the dipole's cell, with a search for lower electronic states, in our DFT code (744 atoms): 267 s on one H200.", "r²SCAN single point of the host alone in the dipole's cell, with a search for lower electronic states, in our DFT code (744 atoms): 252 s on one H200.", "RPBE single point of the defect in the dipole's cell, with a search for lower electronic states, in our DFT code (744 atoms): 174 s on one H200.", "RPBE single point of the host alone in the dipole's cell, with a search for lower electronic states, in our DFT code (744 atoms): 149 s on one H200.", "PBEsol relaxation of the host alone in the perfect supercell, with a search for lower electronic states, in our DFT code (288 atoms): 675 s on 16 vCPUs (AMD EPYC).", "PBEsol relaxation of the defect in the perfect supercell, with a search for lower electronic states, in our DFT code (288 atoms): 901 s on 16 vCPUs (Intel Xeon).", "PBEsol single point of the host alone in the perfect supercell, on a finer mesh, in our DFT code (288 atoms): 26 s on one H200.", "PBEsol single point of the defect in the perfect supercell, on a finer mesh, in our DFT code (288 atoms): 31 s on one H200.", "r²SCAN single point of the defect in the perfect supercell, with a search for lower electronic states, in our DFT code (288 atoms): 1,784 s on 16 vCPUs (AMD EPYC).", "r²SCAN single point of the host alone in the perfect supercell, with a search for lower electronic states, in our DFT code (288 atoms): 1,146 s on 16 vCPUs (AMD EPYC).", "RPBE single point of the defect in the perfect supercell, with a search for lower electronic states, in our DFT code (288 atoms): 1,541 s on 16 vCPUs (AMD EPYC).", "RPBE single point of the host alone in the perfect supercell, with a search for lower electronic states, in our DFT code (288 atoms): 707 s on 16 vCPUs (AMD EPYC)."]}